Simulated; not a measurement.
{"series": "The cleavage of wurtzite GaN, with H between sites, 1 in 1 cell", "what_changes": "the plane", "about": "These values are gathered from the members' own records, and the series may have further members that aren't given here. A pair of members is compared in the methods that have both. The methods disagree on it if two put it in opposite orders, each by more than any stated margin, and it's otherwise too close to tell if one is within that margin. Signs are counted likewise. A percentage is null where the mean size is within the margin. Agreement between methods doesn't show that they're right.", "quantities": [{"quantity": "the change in the relaxed work of separation, in eV for each guest", "methods_and_checks": ["The work of separation is the energy to part the crystal at a cut, per unit area, and so is the sum of the two new faces' energies. The rigid one moves the two sides apart with no atom relaxed, and the traction is its slope with the opening. The relaxed work's change for each guest is the guest's energy on the new face less that in the crystal, which is the segregation energy in Rice and Wang's theory of embrittlement. A negative one weakens the crystal. The number of guests is fixed, as in a fast fracture, and every cell is neutral. r²SCAN relaxed a member in VASP 6.6.1 (a patched build), and any other functional is a single point on its structures, strained to its own lattice but for HSE06 and r²SCAN+rVV10. Values of this sort haven't been checked against measurements."], "members": [{"member": "(0 0 0 1)", "note": "From either of two starts, a single point for PBEsol's value kept under half the moments of the state that it repeats, so it may be another magnetic state's. HSE06 ended with another total moment than r²SCAN's, so its value may be another state's. The clean slab's relaxation reaches its held middle, whose bonds changed by up to 1.4% and whose forces reach 0.7 eV/Å. So a thicker slab may give a lower work. The clean slab relaxed without the dipole correction, though its faces' levels differ by 1.4 eV. With it its ions would move a little, and those levels with them. The cut's two faces differ, and charge or a field can pass between them through so thin a slab. The work may then depend on its thickness. The rigid cut has no gap, as is usual for a polar cut, whose work may be much lower with a stepped cut in a larger cell than was searched. The guests by themselves part the crystal by 1.7 Å, so the work is only what is left of it. A work under about 0.02 J/m², or a traction under about 0.5 GPa, is within its error of zero.", "r2SCAN": -2.9, "PBEsol": -2.88, "r2SCAN+rVV10": -3.0, "HSE06": -3.03}, {"member": "(1 0 -1 0)", "r2SCAN": -2.76, "PBEsol": -2.55, "r2SCAN+rVV10": -2.8, "HSE06": -2.83}], "agreement": {"margin": 0.03, "all methods": {"on_each_member's_sign": {"agree": 2, "disagree": 0}, "on_each_pair's_order": {"agree": 1, "disagree": 0}}, "PBEsol against r2SCAN": {"on_each_member's_sign": {"agree": 2, "disagree": 0}, "on_each_pair's_order": {"agree": 1, "disagree": 0}, "mean_difference": 0.115, "mean_absolute_difference_as_percent_of_the_mean_size": 4.1, "mean_absolute_difference_in_changes_between_members_as_percent_of_their_mean_size": 135.7}, "r2SCAN+rVV10 against r2SCAN": {"on_each_member's_sign": {"agree": 2, "disagree": 0}, "on_each_pair's_order": {"agree": 1, "disagree": 0}, "mean_difference": -0.07, "mean_absolute_difference_as_percent_of_the_mean_size": 2.5, "mean_absolute_difference_in_changes_between_members_as_percent_of_their_mean_size": 42.9}, "HSE06 against r2SCAN": {"on_each_member's_sign": {"agree": 2, "disagree": 0}, "on_each_pair's_order": {"agree": 1, "disagree": 0}, "mean_difference": -0.1, "mean_absolute_difference_as_percent_of_the_mean_size": 3.5, "mean_absolute_difference_in_changes_between_members_as_percent_of_their_mean_size": 42.9}}}, {"quantity": "the change in the peak of the rigid traction, in per cent", "methods_and_checks": ["The work of separation is the energy to part the crystal at a cut, per unit area, and so is the sum of the two new faces' energies. The rigid one moves the two sides apart with no atom relaxed, and the traction is its slope with the opening. The relaxed work's change for each guest is the guest's energy on the new face less that in the crystal, which is the segregation energy in Rice and Wang's theory of embrittlement. A negative one weakens the crystal. The number of guests is fixed, as in a fast fracture, and every cell is neutral. r²SCAN relaxed a member in VASP 6.6.1 (a patched build), and any other functional is a single point on its structures, strained to its own lattice but for HSE06 and r²SCAN+rVV10. Values of this sort haven't been checked against measurements."], "members": [{"member": "(0 0 0 1)", "note": "From either of two starts, a single point for PBEsol's value kept under half the moments of the state that it repeats, so it may be another magnetic state's. HSE06 ended with another total moment than r²SCAN's, so its value may be another state's. The clean slab's relaxation reaches its held middle, whose bonds changed by up to 1.4% and whose forces reach 0.7 eV/Å. So a thicker slab may give a lower work. The clean slab relaxed without the dipole correction, though its faces' levels differ by 1.4 eV. With it its ions would move a little, and those levels with them. The cut's two faces differ, and charge or a field can pass between them through so thin a slab. The work may then depend on its thickness. The rigid cut has no gap, as is usual for a polar cut, whose work may be much lower with a stepped cut in a larger cell than was searched. The guests by themselves part the crystal by 1.7 Å, so the work is only what is left of it. A work under about 0.02 J/m², or a traction under about 0.5 GPa, is within its error of zero.", "r2SCAN": -91.7, "PBEsol": -92.1, "r2SCAN+rVV10": -91.0}, {"member": "(1 0 -1 0)", "r2SCAN": -51.5, "PBEsol": -54.9, "r2SCAN+rVV10": -50.3}], "agreement": {"margin": 1.0, "all methods": {"on_each_member's_sign": {"agree": 2, "disagree": 0}, "on_each_pair's_order": {"agree": 1, "disagree": 0}}, "PBEsol against r2SCAN": {"on_each_member's_sign": {"agree": 2, "disagree": 0}, "on_each_pair's_order": {"agree": 1, "disagree": 0}, "mean_difference": -1.9, "mean_absolute_difference_as_percent_of_the_mean_size": 2.7, "mean_absolute_difference_in_changes_between_members_as_percent_of_their_mean_size": 7.5}, "r2SCAN+rVV10 against r2SCAN": {"on_each_member's_sign": {"agree": 2, "disagree": 0}, "on_each_pair's_order": {"agree": 1, "disagree": 0}, "mean_difference": 0.95, "mean_absolute_difference_as_percent_of_the_mean_size": 1.3, "mean_absolute_difference_in_changes_between_members_as_percent_of_their_mean_size": 1.2}}}]}